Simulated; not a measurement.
{"series": "On oxides, BBr₃ hands one Br to a metal atom, while the rest of it bonds to an O atom", "what_changes": "the surface", "about": "These values are gathered from the members' own records, and the series may have further members that aren't given here. A pair of members is compared in the methods that have both. The methods disagree on it if two put it in opposite orders, each by more than any stated margin, and it's otherwise too close to tell if one is within that margin. Signs are counted likewise. A percentage is null where the mean size is within the margin. Agreement between methods doesn't show that they're right.", "quantities": [{"quantity": "the barrier from the lowest earlier minimum on the surface to the saddle, in eV", "methods_and_checks": ["A model of a step in thermal atomic layer etching. Materials and reagents are varied systematically, so this pair needn't be a known or workable etch. A star marks what is bound to the surface. Each gas is the one written molecule, though some would condense or form dimers, as those of Al and Ga do strongly. Plane-wave PAW DFT on slabs in the DFT code, with no zero-point terms. A learned potential proposed the structures, r²SCAN+rVV10 converged them, and any other method is a single point on those. This sort of step hasn't been checked against measurements on surfaces. RPBE has no dispersion term, so can put a state that dispersion binds, as it does a large adsorbed molecule, far too high. The methods' agreement is therefore also counted without it. A search with twice the effort and another seed led DFT to a highest saddle or a product over 0.1 eV lower in 8 of 28 repeated cases (by up to 1.19 eV), and to another sort of outcome in 3. On bare oxides alone, it found a lower one in 4 of 7. Products in which the halogen has also taken the site of one of the surface's O weren't sought, so the series leave out the few that turned up. "], "members": [{"member": "amorphous SiO₂ with 1.4 free OH per nm²", "note": "O* + BBr₃ → O–BBr₂* + Br*. B goes to a bridging O of the same Si atom. The reacting Si is in a strained three-membered ring, so it's probably more reactive than most of a silica surface. It's on the prepared surface, which can rebuild to a lower form. Its own record lists a doubt. It counts from the gas bound at another site.", "r²SCAN+rVV10": 0.49, "HSE06-D3(BJ)": 0.57, "rev-vdW-DF2": 0.42, "RPBE": 0.29, "ωB97M-V": 0.55}, {"member": "bare MgO(100)", "note": "O* + BBr₃ → O–BBr₂* + Br*. B goes to a bridging O that isn't bonded to that Mg atom. The B–O bond forms before the path's start. Any barrier on the way into that adduct is unknown. The ligand lands beside the reacting atom. Its path's highest saddle is another motion's."}, {"member": "bare amorphous Al₂O₃", "note": "O* + BBr₃ → O–BBr₂* + Br*. B goes to a bridging O of the same Al atom. A path with no barrier was found."}, {"member": "bare amorphous HfO₂", "note": "O* + BBr₃ → O–BBr₂* + Br*. B goes to a bridging O that isn't bonded to that Hf atom. A path with no barrier was found."}, {"member": "bare bixbyite In₂O₃(111)", "note": "No reliable value was found."}, {"member": "bare bixbyite Y₂O₃(111)", "note": "O* + BBr₃ → O–BBr₂* + Br*. B goes to a bridging O of the same Y atom. No saddle was found on its path, and the barrier is unknown."}, {"member": "bare monoclinic HfO₂(-111)", "note": "O* + BBr₃ → O–BBr₂* + Br*. B goes to a bridging O of the same Hf atom. The B–O bond is already made at the path's start, so its saddle is only a later part's, and an earlier one may lie higher. The ligand lands beside the reacting atom. Its own record lists a doubt.", "r²SCAN+rVV10": 0.03, "HSE06-D3(BJ)": 0.05, "rev-vdW-DF2": 0.02, "RPBE": 0.01, "ωB97M-V": 0.03}, {"member": "bare monoclinic ZrO₂(-111)", "note": "O* + BBr₃ → O–BBr₂* + Br*. B goes to a bridging O of the same Zr atom. The B–O bond is already made at the path's start, so its saddle is only a later part's, and an earlier one may lie higher. The ligand lands beside the reacting atom. Its own record lists a doubt.", "r²SCAN+rVV10": 0.03, "HSE06-D3(BJ)": 0.05, "rev-vdW-DF2": 0.03, "RPBE": 0.02, "ωB97M-V": 0.03}, {"member": "bare rutile SnO₂(110)", "note": "O* + BBr₃ → O–BBr₂* + Br*. B goes to a bridging O that isn't bonded to that Sn atom. A path with no barrier was found."}, {"member": "bare rutile TiO₂(110)", "note": "No reliable value was found."}, {"member": "bare wurtzite ZnO(10-10)", "note": "O* + BBr₃ → O–BBr₂* + Br*. B goes to a bridging O of the same Zn atom. A path with no barrier was found."}, {"member": "bare α-Al₂O₃(0001)", "note": "O* + BBr₃ → O–BBr₂* + Br*. B goes to a bridging O of the same Al atom.", "r²SCAN+rVV10": 0.12, "HSE06-D3(BJ)": 0.15, "rev-vdW-DF2": 0.12, "RPBE": 0.06, "ωB97M-V": 0.09}, {"member": "bare α-MoO₃(010)", "note": "O* + BBr₃ → O–BBr₂* + Br*. B goes to a terminal O of the same Mo atom. The B–O bond is already made at the path's start, so its saddle is only a later part's, and an earlier one may lie higher. The gap all but closes on the way. HSE06-D3(BJ) is less sure here. Its own record lists a doubt.", "r²SCAN+rVV10": 0.46, "HSE06-D3(BJ)": 0.53, "rev-vdW-DF2": 0.51, "RPBE": 0.71}, {"member": "bare β-Ga₂O₃(010)", "note": "O* + BBr₃ → O–BBr₂* + Br*. B goes to a bridging O of the same Ga atom. It's on the prepared surface, which can rebuild to a lower form. A path with no barrier was found."}], "agreement": {"margin": 0.03, "all methods but RPBE": {"on_each_member's_sign": {"agree": 3, "disagree": 0, "too_close_to_tell": 2}, "on_each_pair's_order": {"agree": 8, "disagree": 1, "too_close_to_tell": 1}}, "all methods": {"on_each_member's_sign": {"agree": 3, "disagree": 0, "too_close_to_tell": 2}, "on_each_pair's_order": {"agree": 8, "disagree": 1, "too_close_to_tell": 1}}, "HSE06-D3(BJ) against r²SCAN+rVV10": {"on_each_member's_sign": {"agree": 3, "disagree": 0, "too_close_to_tell": 2}, "on_each_pair's_order": {"agree": 8, "disagree": 0, "too_close_to_tell": 2}, "mean_difference": 0.044, "mean_absolute_difference_as_percent_of_the_mean_size": 19.5, "mean_absolute_difference_in_changes_between_members_as_percent_of_their_mean_size": 12.6}, "rev-vdW-DF2 against r²SCAN+rVV10": {"on_each_member's_sign": {"agree": 3, "disagree": 0, "too_close_to_tell": 2}, "on_each_pair's_order": {"agree": 8, "disagree": 0, "too_close_to_tell": 2}, "mean_difference": -0.006, "mean_absolute_difference_as_percent_of_the_mean_size": 11.5, "mean_absolute_difference_in_changes_between_members_as_percent_of_their_mean_size": 18.5}, "ωB97M-V against r²SCAN+rVV10": {"on_each_member's_sign": {"agree": 2, "disagree": 0, "too_close_to_tell": 2}, "on_each_pair's_order": {"agree": 5, "disagree": 0, "too_close_to_tell": 1}, "mean_difference": 0.0075, "mean_absolute_difference_as_percent_of_the_mean_size": 13.4, "mean_absolute_difference_in_changes_between_members_as_percent_of_their_mean_size": 18.4}, "RPBE against r²SCAN+rVV10": {"on_each_member's_sign": {"agree": 3, "disagree": 0, "too_close_to_tell": 2}, "on_each_pair's_order": {"agree": 8, "disagree": 0, "too_close_to_tell": 2}, "mean_difference": -0.008, "mean_absolute_difference_as_percent_of_the_mean_size": 47.8, "mean_absolute_difference_in_changes_between_members_as_percent_of_their_mean_size": 70.4}}}, {"quantity": "the largest rise on the whole way from the reactants to the products, any desorption included, in eV", "methods_and_checks": ["A model of a step in thermal atomic layer etching. Materials and reagents are varied systematically, so this pair needn't be a known or workable etch. A star marks what is bound to the surface. Each gas is the one written molecule, though some would condense or form dimers, as those of Al and Ga do strongly. Plane-wave PAW DFT on slabs in the DFT code, with no zero-point terms. A learned potential proposed the structures, r²SCAN+rVV10 converged them, and any other method is a single point on those. This sort of step hasn't been checked against measurements on surfaces. RPBE has no dispersion term, so can put a state that dispersion binds, as it does a large adsorbed molecule, far too high. The methods' agreement is therefore also counted without it. A search with twice the effort and another seed led DFT to a highest saddle or a product over 0.1 eV lower in 8 of 28 repeated cases (by up to 1.19 eV), and to another sort of outcome in 3. On bare oxides alone, it found a lower one in 4 of 7. Products in which the halogen has also taken the site of one of the surface's O weren't sought, so the series leave out the few that turned up. "], "members": [{"member": "amorphous SiO₂ with 1.4 free OH per nm²", "note": "O* + BBr₃ → O–BBr₂* + Br*. B goes to a bridging O of the same Si atom. The reacting Si is in a strained three-membered ring, so it's probably more reactive than most of a silica surface. It's on the prepared surface, which can rebuild to a lower form. Its own record lists a doubt. It counts from the gas bound at another site.", "r²SCAN+rVV10": 0.49, "HSE06-D3(BJ)": 0.57, "rev-vdW-DF2": 0.42, "RPBE": 0.72, "ωB97M-V": 0.55}, {"member": "bare MgO(100)", "note": "O* + BBr₃ → O–BBr₂* + Br*. B goes to a bridging O that isn't bonded to that Mg atom. The B–O bond forms before the path's start. Any barrier on the way into that adduct is unknown. The ligand lands beside the reacting atom. Its path's highest saddle is another motion's."}, {"member": "bare amorphous Al₂O₃", "note": "O* + BBr₃ → O–BBr₂* + Br*. B goes to a bridging O of the same Al atom. A path with no barrier was found. The rise from the adsorbed complex is unknown."}, {"member": "bare amorphous HfO₂", "note": "O* + BBr₃ → O–BBr₂* + Br*. B goes to a bridging O that isn't bonded to that Hf atom. A path with no barrier was found. The rise from the adsorbed complex is unknown."}, {"member": "bare bixbyite In₂O₃(111)", "note": "No reliable value was found."}, {"member": "bare bixbyite Y₂O₃(111)", "note": "O* + BBr₃ → O–BBr₂* + Br*. B goes to a bridging O of the same Y atom. No saddle was found on its path, and the barrier is unknown."}, {"member": "bare monoclinic HfO₂(-111)", "note": "O* + BBr₃ → O–BBr₂* + Br*. B goes to a bridging O of the same Hf atom. The B–O bond is already made at the path's start, so its saddle is only a later part's, and an earlier one may lie higher. The ligand lands beside the reacting atom. Its own record lists a doubt.", "r²SCAN+rVV10": 0.03, "HSE06-D3(BJ)": 0.05, "rev-vdW-DF2": 0.02, "RPBE": 0.01, "ωB97M-V": 0.03}, {"member": "bare monoclinic ZrO₂(-111)", "note": "O* + BBr₃ → O–BBr₂* + Br*. B goes to a bridging O of the same Zr atom. The B–O bond is already made at the path's start, so its saddle is only a later part's, and an earlier one may lie higher. The ligand lands beside the reacting atom. Its own record lists a doubt.", "r²SCAN+rVV10": 0.03, "HSE06-D3(BJ)": 0.05, "rev-vdW-DF2": 0.03, "RPBE": 0.02, "ωB97M-V": 0.03}, {"member": "bare rutile SnO₂(110)", "note": "O* + BBr₃ → O–BBr₂* + Br*. B goes to a bridging O that isn't bonded to that Sn atom. A path with no barrier was found. The rise from the adsorbed complex is unknown."}, {"member": "bare rutile TiO₂(110)", "note": "No reliable value was found."}, {"member": "bare wurtzite ZnO(10-10)", "note": "O* + BBr₃ → O–BBr₂* + Br*. B goes to a bridging O of the same Zn atom. No saddle was found on its path.", "r²SCAN+rVV10": 0.0}, {"member": "bare α-Al₂O₃(0001)", "note": "O* + BBr₃ → O–BBr₂* + Br*. B goes to a bridging O of the same Al atom.", "r²SCAN+rVV10": 0.12, "HSE06-D3(BJ)": 0.15, "rev-vdW-DF2": 0.12, "RPBE": 0.41, "ωB97M-V": 0.09}, {"member": "bare α-MoO₃(010)", "note": "O* + BBr₃ → O–BBr₂* + Br*. B goes to a terminal O of the same Mo atom. The B–O bond is already made at the path's start, so its saddle is only a later part's, and an earlier one may lie higher. The gap all but closes on the way. HSE06-D3(BJ) is less sure here. Its own record lists a doubt.", "r²SCAN+rVV10": 0.46, "HSE06-D3(BJ)": 0.53, "rev-vdW-DF2": 0.51, "RPBE": 1.47}, {"member": "bare β-Ga₂O₃(010)", "note": "O* + BBr₃ → O–BBr₂* + Br*. B goes to a bridging O of the same Ga atom. It's on the prepared surface, which can rebuild to a lower form. A path with no barrier was found. The rise from the adsorbed complex is unknown."}], "agreement": {"margin": 0.03, "all methods but RPBE": {"on_each_member's_sign": {"agree": 3, "disagree": 0, "too_close_to_tell": 2}, "on_each_pair's_order": {"agree": 8, "disagree": 1, "too_close_to_tell": 1}}, "all methods": {"on_each_member's_sign": {"agree": 3, "disagree": 0, "too_close_to_tell": 2}, "on_each_pair's_order": {"agree": 8, "disagree": 1, "too_close_to_tell": 1}}, "HSE06-D3(BJ) against r²SCAN+rVV10": {"on_each_member's_sign": {"agree": 3, "disagree": 0, "too_close_to_tell": 2}, "on_each_pair's_order": {"agree": 8, "disagree": 0, "too_close_to_tell": 2}, "mean_difference": 0.044, "mean_absolute_difference_as_percent_of_the_mean_size": 19.5, "mean_absolute_difference_in_changes_between_members_as_percent_of_their_mean_size": 12.6}, "rev-vdW-DF2 against r²SCAN+rVV10": {"on_each_member's_sign": {"agree": 3, "disagree": 0, "too_close_to_tell": 2}, "on_each_pair's_order": {"agree": 8, "disagree": 0, "too_close_to_tell": 2}, "mean_difference": -0.006, "mean_absolute_difference_as_percent_of_the_mean_size": 11.5, "mean_absolute_difference_in_changes_between_members_as_percent_of_their_mean_size": 18.5}, "ωB97M-V against r²SCAN+rVV10": {"on_each_member's_sign": {"agree": 2, "disagree": 0, "too_close_to_tell": 2}, "on_each_pair's_order": {"agree": 5, "disagree": 0, "too_close_to_tell": 1}, "mean_difference": 0.0075, "mean_absolute_difference_as_percent_of_the_mean_size": 13.4, "mean_absolute_difference_in_changes_between_members_as_percent_of_their_mean_size": 18.4}, "RPBE against r²SCAN+rVV10": {"on_each_member's_sign": {"agree": 3, "disagree": 0, "too_close_to_tell": 2}, "on_each_pair's_order": {"agree": 8, "disagree": 0, "too_close_to_tell": 2}, "mean_difference": 0.3, "mean_absolute_difference_as_percent_of_the_mean_size": 138.1, "mean_absolute_difference_in_changes_between_members_as_percent_of_their_mean_size": 174.8}}}, {"quantity": "the saddle's energy from the gas, in eV"}, {"quantity": "the adsorption energy, in eV", "methods_and_checks": ["A model of a step in thermal atomic layer etching. Materials and reagents are varied systematically, so this pair needn't be a known or workable etch. A star marks what is bound to the surface. Each gas is the one written molecule, though some would condense or form dimers, as those of Al and Ga do strongly. Plane-wave PAW DFT on slabs in the DFT code, with no zero-point terms. A learned potential proposed the structures, r²SCAN+rVV10 converged them, and any other method is a single point on those. This sort of step hasn't been checked against measurements on surfaces. RPBE has no dispersion term, so can put a state that dispersion binds, as it does a large adsorbed molecule, far too high. The methods' agreement is therefore also counted without it. A search with twice the effort and another seed led DFT to a highest saddle or a product over 0.1 eV lower in 8 of 28 repeated cases (by up to 1.19 eV), and to another sort of outcome in 3. On bare oxides alone, it found a lower one in 4 of 7. Products in which the halogen has also taken the site of one of the surface's O weren't sought, so the series leave out the few that turned up. "], "members": [{"member": "amorphous SiO₂ with 1.4 free OH per nm²", "note": "O* + BBr₃ → O–BBr₂* + Br*. The gas is bound as an adduct, by its B to the surface's O. The reacting Si is in a strained three-membered ring, so it's probably more reactive than most of a silica surface. It's on the prepared surface, which can rebuild to a lower form. Its own record lists a doubt.", "r²SCAN+rVV10": -0.72, "HSE06-D3(BJ)": -0.86, "rev-vdW-DF2": -0.55, "RPBE": 0.47, "ωB97M-V": -0.82}, {"member": "bare MgO(100)", "note": "O* + BBr₃ → O–BBr₂* + Br*. The gas is bound as an adduct, by its B to the surface's O. The ligand lands beside the reacting atom. Its own record lists a doubt.", "r²SCAN+rVV10": -2.38, "HSE06-D3(BJ)": -2.8, "rev-vdW-DF2": -2.07, "RPBE": -1.13, "ωB97M-V": -2.45}, {"member": "bare amorphous Al₂O₃", "note": "O* + BBr₃ → O–BBr₂* + Br*. The gas is bound as an adduct, by its B to the surface's O. Its own record lists a doubt.", "r²SCAN+rVV10": -2.32, "HSE06-D3(BJ)": -2.5, "rev-vdW-DF2": -2.12, "RPBE": -1.23, "ωB97M-V": -2.34}, {"member": "bare amorphous HfO₂", "note": "O* + BBr₃ → O–BBr₂* + Br*. The gas is bound as an adduct, by its B to the surface's O. Its own record lists a doubt.", "r²SCAN+rVV10": -2.5, "HSE06-D3(BJ)": -2.74, "rev-vdW-DF2": -2.13, "RPBE": -0.8, "ωB97M-V": -2.6}, {"member": "bare bixbyite In₂O₃(111)", "note": "O* + BBr₃ → O–BBr₂* + Br*. The gas is bound as an adduct, by its B to the surface's O. The ligand lands beside the reacting atom. Its own record lists a doubt.", "r²SCAN+rVV10": -2.9, "HSE06-D3(BJ)": -3.12, "rev-vdW-DF2": -2.47, "RPBE": -1.28}, {"member": "bare monoclinic HfO₂(-111)", "note": "O* + BBr₃ → O–BBr₂* + Br*. The gas is bound as an adduct, by its B to the surface's O. The ligand lands beside the reacting atom. Its own record lists a doubt.", "r²SCAN+rVV10": -3.19, "HSE06-D3(BJ)": -3.47, "rev-vdW-DF2": -2.78, "RPBE": -1.47, "ωB97M-V": -3.32}, {"member": "bare monoclinic ZrO₂(-111)", "note": "O* + BBr₃ → O–BBr₂* + Br*. The gas is bound as an adduct, by its B to the surface's O. The ligand lands beside the reacting atom. Its own record lists a doubt.", "r²SCAN+rVV10": -3.13, "HSE06-D3(BJ)": -3.45, "rev-vdW-DF2": -2.75, "RPBE": -1.46, "ωB97M-V": -3.27}, {"member": "bare rutile SnO₂(110)", "note": "O* + BBr₃ → O–BBr₂* + Br*. The gas is bound as an adduct, by its B to the surface's O. Its own record lists a doubt.", "r²SCAN+rVV10": -1.19, "HSE06-D3(BJ)": -1.38, "rev-vdW-DF2": -0.91, "RPBE": 0.59}, {"member": "bare rutile TiO₂(110)", "note": "O* + BBr₃ → O–BBr₂* + Br*. The gas is bound as an adduct, by its B to the surface's O. Its own record lists a doubt.", "r²SCAN+rVV10": -0.88, "HSE06-D3(BJ)": -1.17, "rev-vdW-DF2": -0.66, "RPBE": 0.86, "ωB97M-V": -0.9}, {"member": "bare α-Al₂O₃(0001)", "note": "O* + BBr₃ → O–BBr₂* + Br*. The gas is bound as an adduct, by its B to the surface's O.", "r²SCAN+rVV10": -2.45, "HSE06-D3(BJ)": -2.61, "rev-vdW-DF2": -2.29, "RPBE": -1.28, "ωB97M-V": -2.43}, {"member": "bare α-MoO₃(010)", "note": "O* + BBr₃ → O–BBr₂* + Br*. The gas is bound as an adduct, by its B to the surface's O. The gap all but closes on the way. HSE06-D3(BJ) is less sure here. Its own record lists a doubt.", "r²SCAN+rVV10": -0.38, "HSE06-D3(BJ)": -0.36, "rev-vdW-DF2": -0.3, "RPBE": 0.75}, {"member": "bare β-Ga₂O₃(010)", "note": "O* + BBr₃ → O–BBr₂* + Br*. The gas is bound as an adduct, by its B to the surface's O. It's on the prepared surface, which can rebuild to a lower form.", "r²SCAN+rVV10": -2.82, "HSE06-D3(BJ)": -2.9, "rev-vdW-DF2": -2.42, "RPBE": -0.99, "ωB97M-V": -2.79}], "agreement": {"margin": 0.03, "all methods but RPBE": {"on_each_member's_sign": {"agree": 12, "disagree": 0}, "on_each_pair's_order": {"agree": 60, "disagree": 4, "too_close_to_tell": 2}}, "all methods": {"on_each_member's_sign": {"agree": 8, "disagree": 4}, "on_each_pair's_order": {"agree": 53, "disagree": 11, "too_close_to_tell": 2}}, "HSE06-D3(BJ) against r²SCAN+rVV10": {"on_each_member's_sign": {"agree": 12, "disagree": 0}, "on_each_pair's_order": {"agree": 63, "disagree": 2, "too_close_to_tell": 1}, "mean_difference": -0.208, "mean_absolute_difference_as_percent_of_the_mean_size": 10.2, "mean_absolute_difference_in_changes_between_members_as_percent_of_their_mean_size": 11.7}, "rev-vdW-DF2 against r²SCAN+rVV10": {"on_each_member's_sign": {"agree": 12, "disagree": 0}, "on_each_pair's_order": {"agree": 62, "disagree": 2, "too_close_to_tell": 2}, "mean_difference": 0.284, "mean_absolute_difference_as_percent_of_the_mean_size": 13.7, "mean_absolute_difference_in_changes_between_members_as_percent_of_their_mean_size": 12.0}, "ωB97M-V against r²SCAN+rVV10": {"on_each_member's_sign": {"agree": 9, "disagree": 0}, "on_each_pair's_order": {"agree": 35, "disagree": 0, "too_close_to_tell": 1}, "mean_difference": -0.0589, "mean_absolute_difference_as_percent_of_the_mean_size": 3.1, "mean_absolute_difference_in_changes_between_members_as_percent_of_their_mean_size": 7.7}, "RPBE against r²SCAN+rVV10": {"on_each_member's_sign": {"agree": 8, "disagree": 4}, "on_each_pair's_order": {"agree": 54, "disagree": 10, "too_close_to_tell": 2}, "mean_difference": 1.49, "mean_absolute_difference_as_percent_of_the_mean_size": 72.0, "mean_absolute_difference_in_changes_between_members_as_percent_of_their_mean_size": 29.2}}}, {"quantity": "the reaction energy, in eV", "methods_and_checks": ["A model of a step in thermal atomic layer etching. Materials and reagents are varied systematically, so this pair needn't be a known or workable etch. A star marks what is bound to the surface. Each gas is the one written molecule, though some would condense or form dimers, as those of Al and Ga do strongly. Plane-wave PAW DFT on slabs in the DFT code, with no zero-point terms. A learned potential proposed the structures, r²SCAN+rVV10 converged them, and any other method is a single point on those. This sort of step hasn't been checked against measurements on surfaces. RPBE has no dispersion term, so can put a state that dispersion binds, as it does a large adsorbed molecule, far too high. The methods' agreement is therefore also counted without it. A search with twice the effort and another seed led DFT to a highest saddle or a product over 0.1 eV lower in 8 of 28 repeated cases (by up to 1.19 eV), and to another sort of outcome in 3. On bare oxides alone, it found a lower one in 4 of 7. Products in which the halogen has also taken the site of one of the surface's O weren't sought, so the series leave out the few that turned up. "], "members": [{"member": "amorphous SiO₂ with 1.4 free OH per nm²", "note": "O* + BBr₃ → O–BBr₂* + Br*. The reacting Si is in a strained three-membered ring, so it's probably more reactive than most of a silica surface. It's on the prepared surface, which can rebuild to a lower form. It's to the product of this one path. Its own record lists a doubt.", "r²SCAN+rVV10": -1.98, "HSE06-D3(BJ)": -2.09, "rev-vdW-DF2": -1.65, "RPBE": -0.61, "ωB97M-V": -2.01}, {"member": "bare MgO(100)", "note": "O* + BBr₃ → O–BBr₂* + Br*. The ligand lands beside the reacting atom. It's to the product of this one path. Its own record lists a doubt.", "r²SCAN+rVV10": -1.7, "HSE06-D3(BJ)": -2.09, "rev-vdW-DF2": -1.41, "RPBE": -0.63, "ωB97M-V": -1.78}, {"member": "bare amorphous Al₂O₃", "note": "O* + BBr₃ → O–BBr₂* + Br*. It's to the lowest product that was found, and not the path's own. In that product the ligand is mainly on another metal atom than the reacting one. Its own record lists a doubt.", "r²SCAN+rVV10": -3.41, "HSE06-D3(BJ)": -3.65, "rev-vdW-DF2": -3.12, "RPBE": -2.13, "ωB97M-V": -3.5}, {"member": "bare amorphous HfO₂", "note": "O* + BBr₃ → O–BBr₂* + Br*. Its own record lists a doubt.", "r²SCAN+rVV10": -3.61, "HSE06-D3(BJ)": -3.83, "rev-vdW-DF2": -3.17, "RPBE": -2.03, "ωB97M-V": -3.77}, {"member": "bare bixbyite In₂O₃(111)", "note": "O* + BBr₃ → O–BBr₂* + Br*. It's to the lowest product that was found, and not the path's own. In that product the ligand is mainly on another metal atom than the reacting one. Its own record lists a doubt.", "r²SCAN+rVV10": -3.92, "HSE06-D3(BJ)": -4.08, "rev-vdW-DF2": -3.41, "RPBE": -2.34}, {"member": "bare bixbyite Y₂O₃(111)", "note": "O* + BBr₃ → O–BBr₂* + Br*. It's to the lowest product that was found, and not the path's own. In that product the ligand is mainly on another metal atom than the reacting one. Its own record lists a doubt.", "r²SCAN+rVV10": -4.46, "HSE06-D3(BJ)": -4.71, "rev-vdW-DF2": -4.02, "RPBE": -3.05, "ωB97M-V": -4.62}, {"member": "bare monoclinic HfO₂(-111)", "note": "O* + BBr₃ → O–BBr₂* + Br*. The ligand lands beside the reacting atom. Its own record lists a doubt.", "r²SCAN+rVV10": -3.37, "HSE06-D3(BJ)": -3.59, "rev-vdW-DF2": -2.94, "RPBE": -1.71, "ωB97M-V": -3.54}, {"member": "bare monoclinic ZrO₂(-111)", "note": "O* + BBr₃ → O–BBr₂* + Br*. The ligand lands beside the reacting atom. Its own record lists a doubt.", "r²SCAN+rVV10": -3.35, "HSE06-D3(BJ)": -3.61, "rev-vdW-DF2": -2.95, "RPBE": -1.73, "ωB97M-V": -3.53}, {"member": "bare rutile SnO₂(110)", "note": "O* + BBr₃ → O–BBr₂* + Br*. Its own record lists a doubt.", "r²SCAN+rVV10": -3.37, "HSE06-D3(BJ)": -3.55, "rev-vdW-DF2": -2.89, "RPBE": -1.64}, {"member": "bare rutile TiO₂(110)", "note": "O* + BBr₃ → O–BBr₂* + Br*. Its own record lists a doubt.", "r²SCAN+rVV10": -2.4, "HSE06-D3(BJ)": -2.63, "rev-vdW-DF2": -2.12, "RPBE": -0.85, "ωB97M-V": -2.46}, {"member": "bare wurtzite ZnO(10-10)", "note": "O* + BBr₃ → O–BBr₂* + Br*.", "r²SCAN+rVV10": -3.4, "HSE06-D3(BJ)": -3.56, "rev-vdW-DF2": -3.03, "RPBE": -2.0, "ωB97M-V": -3.57}, {"member": "bare α-Al₂O₃(0001)", "note": "O* + BBr₃ → O–BBr₂* + Br*.", "r²SCAN+rVV10": -3.32, "HSE06-D3(BJ)": -3.47, "rev-vdW-DF2": -3.14, "RPBE": -2.29, "ωB97M-V": -3.33}, {"member": "bare α-MoO₃(010)", "note": "O* + BBr₃ → O–BBr₂* + Br*. The gap all but closes on the way. HSE06-D3(BJ) is less sure here. Its own record lists a doubt.", "r²SCAN+rVV10": -0.11, "HSE06-D3(BJ)": -0.14, "rev-vdW-DF2": 0.02, "RPBE": 1.27}, {"member": "bare β-Ga₂O₃(010)", "note": "O* + BBr₃ → O–BBr₂* + Br*. It's on the prepared surface, which can rebuild to a lower form. It's to the lowest product that was found, and not the path's own.", "r²SCAN+rVV10": -4.67, "HSE06-D3(BJ)": -4.84, "rev-vdW-DF2": -4.2, "RPBE": -2.83, "ωB97M-V": -4.74}], "agreement": {"margin": 0.03, "all methods but RPBE": {"on_each_member's_sign": {"agree": 13, "disagree": 0, "too_close_to_tell": 1}, "on_each_pair's_order": {"agree": 75, "disagree": 7, "too_close_to_tell": 9}}, "all methods": {"on_each_member's_sign": {"agree": 13, "disagree": 1}, "on_each_pair's_order": {"agree": 72, "disagree": 11, "too_close_to_tell": 8}}, "HSE06-D3(BJ) against r²SCAN+rVV10": {"on_each_member's_sign": {"agree": 14, "disagree": 0}, "on_each_pair's_order": {"agree": 82, "disagree": 1, "too_close_to_tell": 8}, "mean_difference": -0.198, "mean_absolute_difference_as_percent_of_the_mean_size": 6.4, "mean_absolute_difference_in_changes_between_members_as_percent_of_their_mean_size": 7.2}, "rev-vdW-DF2 against r²SCAN+rVV10": {"on_each_member's_sign": {"agree": 13, "disagree": 0, "too_close_to_tell": 1}, "on_each_pair's_order": {"agree": 79, "disagree": 3, "too_close_to_tell": 9}, "mean_difference": 0.36, "mean_absolute_difference_as_percent_of_the_mean_size": 11.7, "mean_absolute_difference_in_changes_between_members_as_percent_of_their_mean_size": 10.4}, "ωB97M-V against r²SCAN+rVV10": {"on_each_member's_sign": {"agree": 11, "disagree": 0}, "on_each_pair's_order": {"agree": 49, "disagree": 1, "too_close_to_tell": 5}, "mean_difference": -0.107, "mean_absolute_difference_as_percent_of_the_mean_size": 3.3, "mean_absolute_difference_in_changes_between_members_as_percent_of_their_mean_size": 7.0}, "RPBE against r²SCAN+rVV10": {"on_each_member's_sign": {"agree": 13, "disagree": 1}, "on_each_pair's_order": {"agree": 75, "disagree": 7, "too_close_to_tell": 9}, "mean_difference": 1.46, "mean_absolute_difference_as_percent_of_the_mean_size": 47.6, "mean_absolute_difference_in_changes_between_members_as_percent_of_their_mean_size": 21.2}}}]}